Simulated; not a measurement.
{"property": "segregation of a dopant, solute or vacancy to a planar fault", "host": "ZnSe", "host_structure": "zinc-blende", "fault": "intrinsic stacking fault on (1 1 1)", "guest": "Be on a site of Zn, neutral", "series": ["Guests on sites of Zn at the intrinsic stacking fault on (1 1 1) in zinc-blende ZnSe"], "definition": "A segregation energy is that of the cell with the guest at a site, less that with it at the reference, 12.7 Å from the fault's middle. A negative one means that the fault binds the guest. The record is for this charge alone, which needn't be the stable one.", "method": "r²SCAN, with plane waves and PAW, in a fixed periodic cell of 192 sites, in which the faults lie 26 Å apart and the guest 13.9 Å from its images. The learned potential PET-MAD, which knows no charge, relaxed 20 starts, with the guest or its neighbours pushed off each site. r²SCAN relaxed every atom, from each ideal site, shaken and without symmetry. The plane waves faded out smoothly about a cutoff of 450 eV, with Gaussian smearing of 0.01 eV, and energies are taken to zero width. The k-mesh was 2×2×1, shifted off Γ. The DFT code's search for lower electronic states ran on each final structure, and included magnetic ones. HSE06 and PBEsol repeated the main sites as single points on r²SCAN's structures, at 300 and 300 eV. The structures were scaled by 0.994 for PBEsol, which brings the pure host to that functional's own volume. There is no spin–orbit coupling, and no vibration or temperature. Neighbours are listed out to 2.99 Å, or to 1.22 times the nearest one's distance if that is more.", "known_errors": "No segregation energy has been checked against a measurement. Wider or longer cells moved ten guests' energies by 0.003 eV (3%) on average, and at most by 0.019. A search with about three times the starts, and harder shakes, changed one of 32 cases drawn at random by over 0.01 eV: an interstitial H, by 0.08. None of those guests had a lone pair.", "segregation_energy_on_the_site_nearest_the_fault's_middle_eV": {"r2SCAN": 0.016, "HSE06": 0.016, "PBEsol": 0.013}, "agreement": "The methods agree on the sign. They span 0.003, or 20% of their mean size.", "lowest_site_near_the_fault": {"height_ang": 3.69, "segregation_energy_eV": {"r2SCAN": 0.0, "HSE06": -0.002, "PBEsol": -0.003}}, "sites": [{"height_ang": 0.41, "segregation_energy_eV": {"r2SCAN": 0.016, "HSE06": 0.016, "PBEsol": 0.013}, "r2SCAN": {"without_the_guest": {"stacking": "hexagonal", "neighbours_ang": "4 Se at 2.457", "bader_charge_e": 0.84}, "neighbours_ang": "3 Se at 2.287, 1 Se at 2.294", "move_off_the_site_ang": 0.01, "bader_charge_e": 1.64, "gap_on_a_mesh_that_misses_the_band_edges_eV": 2.63}}, {"height_ang": -2.87, "segregation_energy_eV": {"r2SCAN": 0.018, "HSE06": 0.02, "PBEsol": 0.017}, "r2SCAN": {"without_the_guest": {"stacking": "hexagonal", "neighbours_ang": "4 Se at 2.456", "bader_charge_e": 0.84}, "neighbours_ang": "3 Se at 2.287, 1 Se at 2.296", "move_off_the_site_ang": 0.0, "bader_charge_e": 1.64, "gap_on_a_mesh_that_misses_the_band_edges_eV": 2.63}}, {"height_ang": 3.69, "segregation_energy_eV": {"r2SCAN": 0.0, "HSE06": -0.002, "PBEsol": -0.003}, "r2SCAN": {"without_the_guest": {"stacking": "cubic", "neighbours_ang": "4 Se at 2.454", "bader_charge_e": 0.84}, "neighbours_ang": "4 Se at 2.285", "move_off_the_site_ang": 0.0, "bader_charge_e": 1.64, "gap_on_a_mesh_that_misses_the_band_edges_eV": 2.63}}, {"height_ang": 10.23, "segregation_energy_eV": {"r2SCAN": 0.0}, "r2SCAN": {"without_the_guest": {"stacking": "cubic", "neighbours_ang": "4 Se at 2.454", "bader_charge_e": 0.84}, "neighbours_ang": "4 Se at 2.285", "move_off_the_site_ang": 0.0, "bader_charge_e": 1.64, "gap_on_a_mesh_that_misses_the_band_edges_eV": 2.63}}, {"height_ang": -12.69, "role": "the reference", "stands_at_eV": 0.0, "r2SCAN": {"without_the_guest": {"stacking": "cubic", "neighbours_ang": "4 Se at 2.454", "bader_charge_e": 0.84}, "neighbours_ang": "4 Se at 2.285", "move_off_the_site_ang": 0.0, "bader_charge_e": 1.64, "gap_on_a_mesh_that_misses_the_band_edges_eV": 2.63}}], "change_in_the_fault's_energy_for_each_percent_of_those_sites_mJ_per_m2": {"about": "It's an estimate for dilute guests spread at random, with no segregation. One part sums the energies on the 3 atomic planes of Zn nearest the fault, and is uncertain by about 0.2, from the reference alone. The other is from the fault's own stress, as each per cent changes the lattice by −0.09%, taken as alike along all axes.", "r2SCAN": 0.1, "its_parts": {"from_the_sites": 0.4, "from_the_lattice": -0.2}}, "relaxation_volume_at_the_reference_from_the_cell's_pressure_r2SCAN_ang3": -12.2, "clean_fault_r2SCAN": {"energy_mJ_per_m2": 18.9, "expansion_along_the_normal_ang": 0.024, "volume_for_each_site_ang3": 22.77}, "perfect_crystal_r2SCAN": {"space_group": "F-43m (216)", "unstrained_cell_to_which_the_indices_refer": {"a_ang": 5.667, "b_ang": 5.667, "c_ang": 5.667, "alpha": 90.0, "beta": 90.0, "gamma": 90.0}, "bulk_modulus_at_fixed_shape_and_sites_GPa": 65, "unstrained_gap_eV": 1.88}, "structures_r2SCAN": {"about": "The atoms are those nearest the guest, in Å from it, with z along the fault's normal.", "cell_ang": [[12.021, -6.94, 0.0], [0.0, 13.88, 0.0], [0.0, 0.0, 26.197]], "at_a_height_of_0.41_ang": ["Be 0.000 0.000 0.000", "Se -1.866 -1.078 -0.765", "Se 0.000 2.155 -0.765", "Se 1.866 -1.077 -0.765", "Se 0.000 0.000 2.294", "Zn -3.956 0.005 0.004", "Zn 1.984 3.424 0.004", "Zn 3.957 0.005 0.004", "Zn -1.974 -3.430 0.004", "Zn 1.974 -3.430 0.005", "Zn -1.983 3.424 0.004", "Zn -1.977 -1.141 -3.235", "Zn 0.000 2.283 -3.235", "Zn 1.977 -1.141 -3.235", "Zn -1.976 -1.141 3.240", "Zn 0.000 2.282 3.240", "Zn 1.977 -1.141 3.240", "Se 0.000 0.000 -4.120"], "at_the_reference": ["Be 0.000 0.000 0.000", "Se 0.000 0.000 2.283", "Se 1.867 1.078 -0.760", "Se 0.000 -2.156 -0.760", "Se -1.867 1.078 -0.760", "Zn 1.976 1.141 -3.226", "Zn -1.977 -1.142 3.224", "Zn 1.977 -1.142 3.224", "Zn 0.000 -2.282 -3.226", "Zn 0.000 2.283 3.224", "Zn -1.976 1.141 -3.226", "Zn 1.977 3.429 -0.002", "Zn 3.958 -0.002 -0.002", "Zn -1.981 -3.427 -0.002", "Zn 1.981 -3.426 -0.001", "Zn -3.958 -0.002 -0.002", "Zn -1.977 3.428 -0.002"]}, "run_times": ["r²SCAN relaxation of the perfect crystal, in the DFT code (2 atoms): 9 s on 8 vCPUs (AMD EPYC).", "r²SCAN relaxation of a fault, with single points of it and of the perfect crystal, in the DFT code (16 atoms): 96 s on 16 vCPUs (AMD EPYC).", "a search of a guest's sites and forms on the learned potential PET-MAD (192 atoms): 63 s on 16 vCPUs (Intel Xeon).", "r²SCAN runs of the wide cell without a guest, in the DFT code, 2 runs (192 atoms): 124 to 373 s each on 16 vCPUs (AMD EPYC, Intel Xeon).", "r²SCAN relaxation and single point of a guest at one site, in the DFT code, 5 runs (192 atoms): 533 to 1,352 s each on 16 vCPUs (AMD EPYC, Intel Xeon).", "HSE06 single points on r²SCAN's structures, in the DFT code (192 atoms): 3,886 s on 32 vCPUs (AMD EPYC 9755).", "PBEsol search for the perfect crystal's volume, in the DFT code (2 atoms): 4 s on 8 vCPUs (AMD EPYC).", "PBEsol single points on r²SCAN's structures, in the DFT code, 4 runs (192 atoms): 297 to 441 s each on 16 vCPUs (AMD EPYC 9755, Intel Xeon 6975P-C)."]}